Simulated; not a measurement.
{"formula": "MgGaN", "space_group": "P4/nmm", "property": "Bader charges", "method": {"name": "r²SCAN, with Bader's analysis of the density", "program": "our DFT code", "known_error": "In our tests on over 100 crystals, our DFT code's and VASP's mean charges of an element differed by 0.01 e in the median, and by about 0.3 e at most, in perchlorates, where our DFT code's match a calculation with all the electrons."}, "notes": ["A Bader charge is not an oxidation state: in a salt it's usually smaller, and in an alloy it also counts how the atoms share the space.", "Our own script averages the atoms' charges, and gives any maximum of the density on a bond between two like atoms of a non-metal or metalloid to those atoms.", "Electrons between the atoms, as in an electride, count as an atom's unless the density has a maximum there."], "values": {"mean_charges_e": {"Mg": 1.71, "Ga": 0.36, "N": -2.07}, "mean_basin_volumes_Å3": {"Mg": 5.1, "Ga": 15.4, "N": 17.0}}, "structure": {"origin_choice": 2, "cell": {"a": 3.176, "c": 7.443}, "sites": [["Mg", "2c", 0.25, 0.25, 0.1271], ["Ga", "2c", 0.25, 0.25, 0.5909], ["N", "2c", 0.25, 0.25, 0.8401]], "relaxed_in": "r²SCAN", "starting_structure": "a guess, made by putting other elements into another crystal's structure, and relaxing or resizing it with learned potentials"}, "ground_state": {"method": "r²SCAN", "program": "our DFT code", "energy_above_hull_meV_per_atom": 70, "magnetic_order": "none"}, "run_times": {"this_property": ["Our DFT code, r²SCAN single point with Bader charges (6 atoms, 1,152 k-points): 8 s on 4 vCPUs (AMD EPYC)."]}}